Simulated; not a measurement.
{"series": "The (111) films of OsSi (CsCl type) with both faces ending in Si", "what_changes": "the thickness", "about": "These values are gathered from the members' own records, and the series may have further members that aren't given here. A pair of members is compared in the methods that have both. The methods disagree on it if two put it in opposite orders, each by more than any stated margin, and it's otherwise too close to tell if one is within that margin. Signs are counted likewise. A percentage is null where the mean size is within the margin. Agreement between methods doesn't show that they're right.", "quantities": [{"quantity": "the ballistic conductance per area along [10-1], in 1/(fΩ m²)", "methods_and_checks": ["Plane-wave DFT in VASP, for perfect, free-standing cuts through the crystal, relaxed in r²SCAN in their shortest repeat, and scaled to each other method's lattice. PBEsol+SOC has spin–orbit coupling. Sizes are nominal. The ballistic conductance counts the open channels at 300 K, and isn't a resistivity. It hasn't been checked against measurements."], "members": [{"member": "0.42 nm, of Os2Si3", "r²SCAN": 0.875, "PBEsol": 0.865, "RPBE": 0.848, "PBEsol+SOC": 0.874}, {"member": "0.76 nm, of Os4Si5", "r²SCAN": 0.6, "PBEsol": 0.657, "RPBE": 0.654, "PBEsol+SOC": 0.577}, {"member": "1.10 nm, of Os6Si7", "r²SCAN": 0.573, "PBEsol": 0.614, "RPBE": 0.586, "PBEsol+SOC": 0.537}, {"member": "1.78 nm, of Os10Si11", "r²SCAN": 0.463, "PBEsol": 0.488, "RPBE": 0.472, "PBEsol+SOC": 0.397}, {"member": "2.97 nm, of Os17Si18", "r²SCAN": 0.377, "PBEsol": 0.385, "RPBE": 0.397, "PBEsol+SOC": 0.272}], "agreement": {"margin": 0.01, "all methods": {"on_each_member's_sign": {"agree": 5, "disagree": 0}, "on_each_pair's_order": {"agree": 10, "disagree": 0}}, "PBEsol against r²SCAN": {"on_each_member's_sign": {"agree": 5, "disagree": 0}, "on_each_pair's_order": {"agree": 10, "disagree": 0}, "mean_difference": 0.0242, "mean_absolute_difference_as_percent_of_the_mean_size": 4.9, "mean_absolute_difference_in_changes_between_members_as_percent_of_their_mean_size": 14.7}, "RPBE against r²SCAN": {"on_each_member's_sign": {"agree": 5, "disagree": 0}, "on_each_pair's_order": {"agree": 10, "disagree": 0}, "mean_difference": 0.0138, "mean_absolute_difference_as_percent_of_the_mean_size": 4.3, "mean_absolute_difference_in_changes_between_members_as_percent_of_their_mean_size": 15.3}, "PBEsol+SOC against r²SCAN": {"on_each_member's_sign": {"agree": 5, "disagree": 0}, "on_each_pair's_order": {"agree": 10, "disagree": 0}, "mean_difference": -0.0462, "mean_absolute_difference_as_percent_of_the_mean_size": 8.0, "mean_absolute_difference_in_changes_between_members_as_percent_of_their_mean_size": 22.2}}}, {"quantity": "the ballistic conductance per area along [1-21], in 1/(fΩ m²)", "methods_and_checks": ["Plane-wave DFT in VASP, for perfect, free-standing cuts through the crystal, relaxed in r²SCAN in their shortest repeat, and scaled to each other method's lattice. PBEsol+SOC has spin–orbit coupling. Sizes are nominal. The ballistic conductance counts the open channels at 300 K, and isn't a resistivity. It hasn't been checked against measurements."], "members": [{"member": "0.42 nm, of Os2Si3", "r²SCAN": 0.899, "PBEsol": 0.888, "RPBE": 0.871, "PBEsol+SOC": 0.896}, {"member": "0.76 nm, of Os4Si5", "r²SCAN": 0.62, "PBEsol": 0.677, "RPBE": 0.671, "PBEsol+SOC": 0.593}, {"member": "1.10 nm, of Os6Si7", "r²SCAN": 0.575, "PBEsol": 0.615, "RPBE": 0.588, "PBEsol+SOC": 0.54}, {"member": "1.78 nm, of Os10Si11", "r²SCAN": 0.463, "PBEsol": 0.488, "RPBE": 0.475, "PBEsol+SOC": 0.401}, {"member": "2.97 nm, of Os17Si18", "r²SCAN": 0.378, "PBEsol": 0.389, "RPBE": 0.397, "PBEsol+SOC": 0.275}], "agreement": {"margin": 0.01, "all methods": {"on_each_member's_sign": {"agree": 5, "disagree": 0}, "on_each_pair's_order": {"agree": 10, "disagree": 0}}, "PBEsol against r²SCAN": {"on_each_member's_sign": {"agree": 5, "disagree": 0}, "on_each_pair's_order": {"agree": 10, "disagree": 0}, "mean_difference": 0.0244, "mean_absolute_difference_as_percent_of_the_mean_size": 4.9, "mean_absolute_difference_in_changes_between_members_as_percent_of_their_mean_size": 13.8}, "RPBE against r²SCAN": {"on_each_member's_sign": {"agree": 5, "disagree": 0}, "on_each_pair's_order": {"agree": 10, "disagree": 0}, "mean_difference": 0.0134, "mean_absolute_difference_as_percent_of_the_mean_size": 4.2, "mean_absolute_difference_in_changes_between_members_as_percent_of_their_mean_size": 13.8}, "PBEsol+SOC against r²SCAN": {"on_each_member's_sign": {"agree": 5, "disagree": 0}, "on_each_pair's_order": {"agree": 10, "disagree": 0}, "mean_difference": -0.046, "mean_absolute_difference_as_percent_of_the_mean_size": 7.8, "mean_absolute_difference_in_changes_between_members_as_percent_of_their_mean_size": 19.6}}}, {"quantity": "the excess energy over the bulk and any surplus element, for the nominal surface, as a mean of both faces, in J/m²", "methods_and_checks": ["Plane-wave DFT in VASP, for perfect, free-standing cuts through the crystal, relaxed in r²SCAN in their shortest repeat, and scaled to each other method's lattice. PBEsol+SOC has spin–orbit coupling. Sizes are nominal. The ballistic conductance counts the open channels at 300 K, and isn't a resistivity. It hasn't been checked against measurements."], "members": [{"member": "0.42 nm, of Os2Si3", "r²SCAN": 1.55, "PBEsol": 1.63, "RPBE": 1.28}, {"member": "0.76 nm, of Os4Si5", "r²SCAN": 1.56, "PBEsol": 1.64, "RPBE": 1.3}, {"member": "1.10 nm, of Os6Si7", "r²SCAN": 1.49, "PBEsol": 1.57, "RPBE": 1.24}, {"member": "1.78 nm, of Os10Si11", "r²SCAN": 1.47, "PBEsol": 1.57, "RPBE": 1.23}, {"member": "2.97 nm, of Os17Si18", "r²SCAN": 1.46, "PBEsol": 1.56, "RPBE": 1.22}], "agreement": {"margin": 0.03, "all methods": {"on_each_member's_sign": {"agree": 5, "disagree": 0}, "on_each_pair's_order": {"agree": 6, "disagree": 0, "too_close_to_tell": 4}}, "PBEsol against r²SCAN": {"on_each_member's_sign": {"agree": 5, "disagree": 0}, "on_each_pair's_order": {"agree": 6, "disagree": 0, "too_close_to_tell": 4}, "mean_difference": 0.088, "mean_absolute_difference_as_percent_of_the_mean_size": 5.8, "mean_absolute_difference_in_changes_between_members_as_percent_of_their_mean_size": 21.4}, "RPBE against r²SCAN": {"on_each_member's_sign": {"agree": 5, "disagree": 0}, "on_each_pair's_order": {"agree": 6, "disagree": 0, "too_close_to_tell": 4}, "mean_difference": -0.252, "mean_absolute_difference_as_percent_of_the_mean_size": 16.7, "mean_absolute_difference_in_changes_between_members_as_percent_of_their_mean_size": 28.6}}}]}